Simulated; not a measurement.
{"series": "Wet etching by HF₂⁻, with 4 further water molecules: Si(OH)₃ bound to SiH₃ through a bridge", "what_changes": "the bridge", "about": "These values are gathered from the members' own records, and the series may have further members that aren't given here. A pair of members is compared in the methods that have both. The methods disagree on it if two put it in opposite orders, each by more than any stated margin, and it's otherwise too close to tell if one is within that margin. Signs are counted likewise. A percentage is null where the mean size is within the margin. Agreement between methods doesn't show that they're right.", "quantities": [{"quantity": "the free-energy barrier at 25 °C, in kJ/mol, as the largest rise from the separate reactants, their complex or an intermediate", "methods_and_checks": ["Each cluster is a free molecule, whose name gives the bond that breaks after a dash, or as atoms 1 and 2 of its SMILES, and one step's rate isn't a film's etch rate. The functionals' values are def2-TZVPD single points by PySCF 2.15.1, in SMD water unless another continuum is named, on B3LYP-D4's structures, which a learned potential proposed, and with B3LYP-D4's vibrations. Any CCSD(T) is Psi4 1.11's DLPNO, with MP2's correction to the basis limit and ωB97M-V's solvation. The separate reactants are the cluster alone, and the etchant with its waters, each at 1 mol/L but for water, which is pure. Every method's barrier is along the path whose top is the lowest found by ωB97M-V, though it may start from a minimum beside that path, and every method's highest free energy is on that same path, which needn't be the lowest by the other methods. These calculations missed their check against measurements. ωB97M-V's barriers are 13 kJ/mol (17%) off on average for molecules in water, and order 49 of 53 clearly different pairs rightly, but its differences are about as far off as the measured ones are large. Against films' etch rates it's 27 kJ/mol (30%) off for Si, Ge and their compounds, and 44 (54%) too low for metals' oxides. It orders only 24 of 35 clear pairs of films rightly, and wrongly makes nitride faster than silica in dilute HF, and Ge slower than Si in H₂O₂."], "members": [{"member": "Si(OH)₃–OSiH₃", "note": "Associative.", "ωB97M-V": 59.3, "PBE0-D3(BJ)": 58.6, "r²SCAN-D4": 48.7, "LC-ωPBE-D3(BJ)": 66.3, "ωB97M-V in C-PCM": 59.2}, {"member": "Si(OH)₃–NHSiH₃", "note": "Associative.", "ωB97M-V": 57.8, "PBE0-D3(BJ)": 52.7, "r²SCAN-D4": 41.0, "LC-ωPBE-D3(BJ)": 59.8, "ωB97M-V in C-PCM": 56.1}, {"member": "Si(OH)₃–CH₂SiH₃", "note": "Associative.", "ωB97M-V": 151.0, "PBE0-D3(BJ)": 141.4, "r²SCAN-D4": 132.7, "LC-ωPBE-D3(BJ)": 164.6, "ωB97M-V in C-PCM": 141.2}], "agreement": {"margin": 4.0, "all methods": {"on_each_member's_sign": {"agree": 3, "disagree": 0}, "on_each_pair's_order": {"agree": 2, "disagree": 0, "too_close_to_tell": 1}}, "PBE0-D3(BJ) against ωB97M-V": {"on_each_member's_sign": {"agree": 3, "disagree": 0}, "on_each_pair's_order": {"agree": 2, "disagree": 0, "too_close_to_tell": 1}, "mean_difference": -5.13, "mean_absolute_difference_as_percent_of_the_mean_size": 5.7, "mean_absolute_difference_in_changes_between_members_as_percent_of_their_mean_size": 9.5}, "r²SCAN-D4 against ωB97M-V": {"on_each_member's_sign": {"agree": 3, "disagree": 0}, "on_each_pair's_order": {"agree": 2, "disagree": 0, "too_close_to_tell": 1}, "mean_difference": -15.2, "mean_absolute_difference_as_percent_of_the_mean_size": 17.0, "mean_absolute_difference_in_changes_between_members_as_percent_of_their_mean_size": 8.3}, "LC-ωPBE-D3(BJ) against ωB97M-V": {"on_each_member's_sign": {"agree": 3, "disagree": 0}, "on_each_pair's_order": {"agree": 2, "disagree": 0, "too_close_to_tell": 1}, "mean_difference": 7.53, "mean_absolute_difference_as_percent_of_the_mean_size": 8.4, "mean_absolute_difference_in_changes_between_members_as_percent_of_their_mean_size": 12.4}, "ωB97M-V in C-PCM against ωB97M-V": {"on_each_member's_sign": {"agree": 3, "disagree": 0}, "on_each_pair's_order": {"agree": 2, "disagree": 0, "too_close_to_tell": 1}, "mean_difference": -3.87, "mean_absolute_difference_as_percent_of_the_mean_size": 4.3, "mean_absolute_difference_in_changes_between_members_as_percent_of_their_mean_size": 10.4}}}, {"quantity": "the path's highest free energy above the separate reactants at 25 °C, in kJ/mol", "methods_and_checks": ["Each cluster is a free molecule, whose name gives the bond that breaks after a dash, or as atoms 1 and 2 of its SMILES, and one step's rate isn't a film's etch rate. The functionals' values are def2-TZVPD single points by PySCF 2.15.1, in SMD water unless another continuum is named, on B3LYP-D4's structures, which a learned potential proposed, and with B3LYP-D4's vibrations. Any CCSD(T) is Psi4 1.11's DLPNO, with MP2's correction to the basis limit and ωB97M-V's solvation. The separate reactants are the cluster alone, and the etchant with its waters, each at 1 mol/L but for water, which is pure. Every method's barrier is along the path whose top is the lowest found by ωB97M-V, though it may start from a minimum beside that path, and every method's highest free energy is on that same path, which needn't be the lowest by the other methods. These calculations missed their check against measurements. ωB97M-V's barriers are 13 kJ/mol (17%) off on average for molecules in water, and order 49 of 53 clearly different pairs rightly, but its differences are about as far off as the measured ones are large. Against films' etch rates it's 27 kJ/mol (30%) off for Si, Ge and their compounds, and 44 (54%) too low for metals' oxides. It orders only 24 of 35 clear pairs of films rightly, and wrongly makes nitride faster than silica in dilute HF, and Ge slower than Si in H₂O₂."], "members": [{"member": "Si(OH)₃–OSiH₃", "ωB97M-V": 59.3, "PBE0-D3(BJ)": 58.6, "r²SCAN-D4": 48.7, "LC-ωPBE-D3(BJ)": 66.3, "ωB97M-V in C-PCM": 59.2}, {"member": "Si(OH)₃–NHSiH₃", "ωB97M-V": 57.8, "PBE0-D3(BJ)": 52.7, "r²SCAN-D4": 41.0, "LC-ωPBE-D3(BJ)": 59.8, "ωB97M-V in C-PCM": 56.1}, {"member": "Si(OH)₃–CH₂SiH₃", "ωB97M-V": 151.0, "PBE0-D3(BJ)": 141.4, "r²SCAN-D4": 132.7, "LC-ωPBE-D3(BJ)": 164.6, "ωB97M-V in C-PCM": 141.2}], "agreement": {"margin": 4.0, "all methods": {"on_each_member's_sign": {"agree": 3, "disagree": 0}, "on_each_pair's_order": {"agree": 2, "disagree": 0, "too_close_to_tell": 1}}, "PBE0-D3(BJ) against ωB97M-V": {"on_each_member's_sign": {"agree": 3, "disagree": 0}, "on_each_pair's_order": {"agree": 2, "disagree": 0, "too_close_to_tell": 1}, "mean_difference": -5.13, "mean_absolute_difference_as_percent_of_the_mean_size": 5.7, "mean_absolute_difference_in_changes_between_members_as_percent_of_their_mean_size": 9.5}, "r²SCAN-D4 against ωB97M-V": {"on_each_member's_sign": {"agree": 3, "disagree": 0}, "on_each_pair's_order": {"agree": 2, "disagree": 0, "too_close_to_tell": 1}, "mean_difference": -15.2, "mean_absolute_difference_as_percent_of_the_mean_size": 17.0, "mean_absolute_difference_in_changes_between_members_as_percent_of_their_mean_size": 8.3}, "LC-ωPBE-D3(BJ) against ωB97M-V": {"on_each_member's_sign": {"agree": 3, "disagree": 0}, "on_each_pair's_order": {"agree": 2, "disagree": 0, "too_close_to_tell": 1}, "mean_difference": 7.53, "mean_absolute_difference_as_percent_of_the_mean_size": 8.4, "mean_absolute_difference_in_changes_between_members_as_percent_of_their_mean_size": 12.4}, "ωB97M-V in C-PCM against ωB97M-V": {"on_each_member's_sign": {"agree": 3, "disagree": 0}, "on_each_pair's_order": {"agree": 2, "disagree": 0, "too_close_to_tell": 1}, "mean_difference": -3.87, "mean_absolute_difference_as_percent_of_the_mean_size": 4.3, "mean_absolute_difference_in_changes_between_members_as_percent_of_their_mean_size": 10.4}}}]}